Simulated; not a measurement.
{"formula": "K6Na3GaP4", "space_group": "P6_3/mmc", "property": "effective masses", "method": {"name": "r²SCAN+rVV10 without spin–orbit coupling or phonons, as the bare bands' conductivity masses, averaged over each edge's carriers at 300 K", "program": "The DFT code and BoltzTraP2 26.3.1", "known_error": "In our tests against HSE06 with spin–orbit coupling, r²SCAN's mean masses were 8% off for the electrons of 12 semiconductors and 13% off for the holes of nine, which were mostly too light."}, "notes": ["A carrier's mass is the harmonic mean over directions.", "The distance to the next band is the least at one k-point, among the states within 0.1 eV of the edge.", "Values are capped at 50 mₑ. A heavier mass is only rough, and the interpolation's noise can make it far too light.", "The remaining notes are on the crystal's structure and ground state.", "The gap in r²SCAN+rVV10 is typically 20 to 30% too narrow, by our tests."], "structure": {"cell": {"a": 9.316, "c": 9.767}, "sites": [["K", "12k", 0.2081, 0.4162, 0.545], ["Na", "6h", 0.1183, 0.2366, 0.25], ["Ga", "2c", "1/3", "2/3", 0.25], ["P", "2a", 0, 0, 0], ["P", "6h", 0.477, 0.954, 0.25]], "relaxed_in": "r²SCAN+rVV10", "starting_structure": "a guess, made by putting other elements into another crystal's structure, and relaxing or resizing it with learned potentials"}, "values": {"electron_mass_mₑ": 0.27, "electron_masses_by_direction_mₑ": {"in the ab plane": 0.21, "along c": 0.56}, "electron_density_of_states_mass_mₑ": 0.28, "effective_density_of_conduction_states_at_300_K_per_cm3": 3.6e+18, "conduction_bottom_at": "Γ", "distance_to_the_next_conduction_band_eV": 0.23, "hole_mass_mₑ": 1.2, "hole_masses_by_direction_mₑ": {"in the ab plane": "over 50", "along c": 0.42}, "hole_density_of_states_mass_mₑ": 4.9, "effective_density_of_valence_states_at_300_K_per_cm3": 2.7e+20, "valence_top_at": "K", "distance_to_the_next_valence_band_eV": 0.01}, "ground_state": {"method": "r²SCAN+rVV10", "program": "dft", "energy_above_hull_meV_per_atom": 0, "magnetic_order": "none"}, "notes_on_the_results": {"notes": ["Holes, whose edge lies at K: 51 mₑ in the ab plane and 0.42 along c, with a harmonic mean of 1.23. Their density-of-states mass, with all bands and valleys, is 4.89 mₑ. At the edge's own wavevector, the next band lies 0.24 eV lower. Among the states within 0.1 eV of the edge, that vertical distance falls to about 0.01 eV."]}, "run_times": {"this_property": ["r²SCAN+rVV10 single point with band energies, 6 runs (28 atoms, 3×3×3 k-mesh): from 11 s (bands at 15 k-points) to 1.7 min (bands at 320 k-points) on 16 vCPUs (Intel Xeon), summing to 4.9 min.", "BoltzTraP2, band interpolation and Boltzmann transport (28 atoms, 11 bands, 303 irreducible k-points): 11 s on 4 vCPUs (Intel Xeon).", "Together these used 79 vCPU-minutes."]}}